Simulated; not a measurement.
{"formula": "Na5AtBr4", "space_group": "C2/m", "property": "orbital make-up of the electronic states", "method": {"name": "r²SCAN+rVV10, with Löwdin's projections of the states", "program": "our DFT code", "known_error": "In our tests on 61 crystals, our DFT code and VASP agreed within 0.05 eV on a centre and 1 point on a share nine times in ten, but another choice of orbitals often changes a share by 10 to 60% of itself, and typically moves a centre by 0.1 eV, or by 0.3 for an early metal's d and 0.7 for a metal's p."}, "notes": ["Our DFT code projects the states on free atoms' orbitals, made orthogonal by Löwdin's method, and our own script averages over energy, so counts and shares are approximate.", "A shell's centre is the mean energy of the middle 80% of its filled states, over all its element's atoms, and its marks are the means around their 10% and 90% points. Its count includes its share of the bonds, so a formally empty shell has one too.", "Energies are from the valence-band top, and states are counted down to −17 eV. A shell may have gaps between its marks, so its centre is a mean and needn't be a level. Weight in a distant band can pull a mark far out, and the centre too.", "The shares of the highest filled and the lowest empty state are means over any states that are degenerate with them. Those within 0.3 eV can differ, since a flatter band nearby can outweigh that state.", "These states are calculated without spin–orbit coupling, which would split At 6p and Br 4p.", "The remaining notes are on the crystal's structure and ground state.", "Nearly all the compounds of At from which the hull is built are copies of like elements' compounds, so a missing competing phase is likelier than usual.", "Spin–orbit coupling, left out unless a result names it, is strong in At. In our r²SCAN tests it raised four astatides' formation energies by 0.2 eV per At atom, lowered KAtF₄'s by as much, and narrowed the astatides' gaps by up to 0.9 eV.", "The gap in r²SCAN+rVV10 is typically 20 to 30% too narrow, by our tests.", "With spin–orbit coupling a gap in r²SCAN+rVV10 is usually too narrow, so it needn't be nearer the real one than the gap without."], "caution": "Some of these results are doubtful; see the notes after them.", "values": {"filled_shells": {"At 6p": {"electrons_per_atom": 5.7, "centre_eV": -1.1, "lower_mark_eV": -2.5, "upper_mark_eV": -0.5}, "Br 4p": {"electrons_per_atom": 5.7, "centre_eV": -2.2, "lower_mark_eV": -3.0, "upper_mark_eV": -1.5}}, "shares_within_0.3_eV_of_the_valence_band_top_percent": {"At 6p": 96, "Br 4p": 3, "the rest": 1}, "shares_within_0.3_eV_of_the_conduction_band_bottom_percent": {"Br 4p": 2, "At 6p": 1, "the rest": 97}, "shares_of_the_highest_filled_state_percent": {"At 6p": 97, "Br 4p": 2, "the rest": 1}, "shares_of_the_lowest_empty_state_percent": {"the rest": 100}}, "structure": {"cell": {"a": 14.153, "b": 4.281, "c": 10.486, "beta": 119.34}, "sites": [["Na", "2a", 0, 0, 0], ["Na", "4i", 0.2059, 0, 0.8152], ["Na", "4i", 0.3899, 0, 0.612], ["At", "2c", 0, 0, 0.5], ["Br", "4i", 0.2006, 0, 0.2927], ["Br", "4i", 0.4014, 0, 0.0969]], "relaxed_in": "r²SCAN+rVV10", "starting_structure": "a guess, made by putting other elements into another crystal's structure, with its cell estimated from like compounds, by learned potentials and a fit to DFT's volumes"}, "ground_state": {"method": "r²SCAN+rVV10", "program": "our DFT code", "energy_above_hull_meV_per_atom": 17, "magnetic_order": "none"}, "notes_on_the_results": {"notes": ["The rest of the states lies in shells that aren't named, such as most elements' outer s, or in no orbital, as between the atoms. At the conduction-band bottom it is so large that the named shells are a poor description. Most metals' empty p shells aren't projected on, so their neighbours' counts and shares take in part of that weight."]}, "run_times": {"this_property": ["Our DFT code, r²SCAN+rVV10 single point with density of states (10 atoms, 7×7×7 k-mesh, 14×14×14 k-mesh for the density of states): 58 s on 16 vCPUs (Intel Xeon)."]}}